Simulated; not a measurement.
{"series": "Diffusion of Cl along interfaces of Ru (hcp)", "what_changes": "the liner or cap", "about": "These values are gathered from the members' own records, and the series may have further members that aren't given here. A pair of members is compared in the methods that have both. The methods disagree on it if two put it in opposite orders, each by more than any stated margin, and it's otherwise too close to tell if one is within that margin. Signs are counted likewise. A percentage is null where the mean size is within the margin. Agreement between methods doesn't show that they're right.", "quantities": [{"quantity": "activation energy in the easiest direction, in eV", "methods_and_checks": ["r²SCAN forms and saddles in the DFT code, from a learned potential's search, with the other methods as single points on those structures, scaled to their own lattices. They're at 0 K, with one defect in a small periodic cell. Each activation energy counts from the lowest state in its own cell, so an interface that binds the mover can have a higher one than the crystal and still carry more. H, B, C, N and O were made to travel only as interstitials. Guests weren't tried inside the liner or cap. This sort missed its lab check, of activation energies along wires' interfaces. Differences between liners or caps were off by 0.39 eV, or 128% of their measured size. Real liners and caps are often amorphous, and ours are crystals."], "members": [{"member": "coincidence interface of Ru(0001) with O-terminated α-quartz SiO2(0001)", "note": "For Cl in place of Ru, with one Ru vacancy, at the interface: in this narrow cell it can travel through its periodic image, by a closed row of displaced atoms or by leaving a part of itself behind, which is no lone defect's route. Such forms, and the hops whose proposed paths do so, were set aside. For Cl as an interstitial, or on a site beside an interstitial Ru atom, at the interface: in its lowest form the two sides have sheared by 0.4 Å, which one defect couldn't do to a wide interface, so its energy depends on the cell's coverage. For Cl as an interstitial, or on a site beside an interstitial Ru atom, at the interface: the host can rebuild around it into a structure that is 1.15 eV lower in r²SCAN, at the relaxations' settings. That was set aside, so its forms here are only metastable, and a route through rebuilt ones might have a lower top.", "r²SCAN": 2.22, "PBEsol": 1.93, "RPBE": 2.26}, {"member": "coincidence interface of Ru(0001) with Si-terminated 3C-SiC(111)", "r²SCAN": 3.13, "PBEsol": 3.22, "RPBE": 2.95}, {"member": "coincidence interface of Ru(0001) with Ta-terminated WC-type TaN(0001)", "r²SCAN": 3.69, "PBEsol": 3.46, "RPBE": 3.39}, {"member": "coincidence interface of Ru(0001) with β-Si3N4(0001)", "r²SCAN": 3.78, "PBEsol": 4.13, "RPBE": 3.5}], "agreement": {"margin": 0.05, "all methods": {"on_each_member's_sign": {"agree": 4, "disagree": 0}, "on_each_pair's_order": {"agree": 6, "disagree": 0}}, "PBEsol against r²SCAN": {"on_each_member's_sign": {"agree": 4, "disagree": 0}, "on_each_pair's_order": {"agree": 6, "disagree": 0}, "mean_difference": -0.02, "mean_absolute_difference_as_percent_of_the_mean_size": 7.5, "mean_absolute_difference_in_changes_between_members_as_percent_of_their_mean_size": 42.7}, "RPBE against r²SCAN": {"on_each_member's_sign": {"agree": 4, "disagree": 0}, "on_each_pair's_order": {"agree": 6, "disagree": 0}, "mean_difference": -0.18, "mean_absolute_difference_as_percent_of_the_mean_size": 6.2, "mean_absolute_difference_in_changes_between_members_as_percent_of_their_mean_size": 21.4}}}, {"quantity": "segregation energy of the lowest state, in eV (negative where it's bound)", "methods_and_checks": ["r²SCAN forms and saddles in the DFT code, from a learned potential's search, with the other methods as single points on those structures, scaled to their own lattices. They're at 0 K, with one defect in a small periodic cell. Each activation energy counts from the lowest state in its own cell, so an interface that binds the mover can have a higher one than the crystal and still carry more. H, B, C, N and O were made to travel only as interstitials. Guests weren't tried inside the liner or cap. This sort missed its lab check, of activation energies along wires' interfaces. Differences between liners or caps were off by 0.39 eV, or 128% of their measured size. Real liners and caps are often amorphous, and ours are crystals."], "members": [{"member": "coincidence interface of Ru(0001) with O-terminated α-quartz SiO2(0001)", "note": "For Cl in place of Ru, with one Ru vacancy, at the interface: in this narrow cell it can travel through its periodic image, by a closed row of displaced atoms or by leaving a part of itself behind, which is no lone defect's route. Such forms, and the hops whose proposed paths do so, were set aside. For Cl as an interstitial, or on a site beside an interstitial Ru atom, at the interface: in its lowest form the two sides have sheared by 0.4 Å, which one defect couldn't do to a wide interface, so its energy depends on the cell's coverage. For Cl as an interstitial, or on a site beside an interstitial Ru atom, at the interface: the host can rebuild around it into a structure that is 1.15 eV lower in r²SCAN, at the relaxations' settings. That was set aside, so its forms here are only metastable, and a route through rebuilt ones might have a lower top.", "r²SCAN": -4.02, "PBEsol": -3.79, "RPBE": -3.77}, {"member": "coincidence interface of Ru(0001) with Si-terminated 3C-SiC(111)", "r²SCAN": -2.01, "PBEsol": -1.69, "RPBE": -1.83}, {"member": "coincidence interface of Ru(0001) with Ta-terminated WC-type TaN(0001)", "r²SCAN": -1.58, "PBEsol": -1.41, "RPBE": -1.36}, {"member": "coincidence interface of Ru(0001) with β-Si3N4(0001)", "r²SCAN": -3.34, "PBEsol": -3.39, "RPBE": -3.11}], "agreement": {"margin": 0.05, "all methods": {"on_each_member's_sign": {"agree": 4, "disagree": 0}, "on_each_pair's_order": {"agree": 6, "disagree": 0}}, "PBEsol against r²SCAN": {"on_each_member's_sign": {"agree": 4, "disagree": 0}, "on_each_pair's_order": {"agree": 6, "disagree": 0}, "mean_difference": 0.167, "mean_absolute_difference_as_percent_of_the_mean_size": 7.0, "mean_absolute_difference_in_changes_between_members_as_percent_of_their_mean_size": 13.5}, "RPBE against r²SCAN": {"on_each_member's_sign": {"agree": 4, "disagree": 0}, "on_each_pair's_order": {"agree": 6, "disagree": 0}, "mean_difference": 0.22, "mean_absolute_difference_as_percent_of_the_mean_size": 8.0, "mean_absolute_difference_in_changes_between_members_as_percent_of_their_mean_size": 2.5}}}, {"quantity": "activation energy in the easiest direction less the perfect crystal's, in eV", "methods_and_checks": ["r²SCAN forms and saddles in the DFT code, from a learned potential's search, with the other methods as single points on those structures, scaled to their own lattices. They're at 0 K, with one defect in a small periodic cell. Each activation energy counts from the lowest state in its own cell, so an interface that binds the mover can have a higher one than the crystal and still carry more. H, B, C, N and O were made to travel only as interstitials. Guests weren't tried inside the liner or cap. This sort missed its lab check, of activation energies along wires' interfaces. Differences between liners or caps were off by 0.39 eV, or 128% of their measured size. Real liners and caps are often amorphous, and ours are crystals."], "members": [{"member": "coincidence interface of Ru(0001) with O-terminated α-quartz SiO2(0001)", "note": "For Cl in place of Ru, with one Ru vacancy, at the interface: in this narrow cell it can travel through its periodic image, by a closed row of displaced atoms or by leaving a part of itself behind, which is no lone defect's route. Such forms, and the hops whose proposed paths do so, were set aside. For Cl as an interstitial, or on a site beside an interstitial Ru atom, at the interface: in its lowest form the two sides have sheared by 0.4 Å, which one defect couldn't do to a wide interface, so its energy depends on the cell's coverage. For Cl as an interstitial, or on a site beside an interstitial Ru atom, at the interface: the host can rebuild around it into a structure that is 1.15 eV lower in r²SCAN, at the relaxations' settings. That was set aside, so its forms here are only metastable, and a route through rebuilt ones might have a lower top.", "r²SCAN": -1.79, "PBEsol": -2.14, "RPBE": -1.56}, {"member": "coincidence interface of Ru(0001) with Si-terminated 3C-SiC(111)", "r²SCAN": -0.87, "PBEsol": -0.86, "RPBE": -0.87}, {"member": "coincidence interface of Ru(0001) with Ta-terminated WC-type TaN(0001)", "r²SCAN": -0.31, "PBEsol": -0.62, "RPBE": -0.43}, {"member": "coincidence interface of Ru(0001) with β-Si3N4(0001)", "r²SCAN": -0.23, "PBEsol": 0.05, "RPBE": -0.32}], "agreement": {"margin": 0.05, "all methods": {"on_each_member's_sign": {"agree": 3, "disagree": 0, "too_close_to_tell": 1}, "on_each_pair's_order": {"agree": 6, "disagree": 0}}, "PBEsol against r²SCAN": {"on_each_member's_sign": {"agree": 3, "disagree": 0, "too_close_to_tell": 1}, "on_each_pair's_order": {"agree": 6, "disagree": 0}, "mean_difference": -0.0925, "mean_absolute_difference_as_percent_of_the_mean_size": 29.7, "mean_absolute_difference_in_changes_between_members_as_percent_of_their_mean_size": 42.2}, "RPBE against r²SCAN": {"on_each_member's_sign": {"agree": 4, "disagree": 0}, "on_each_pair's_order": {"agree": 6, "disagree": 0}, "mean_difference": 0.005, "mean_absolute_difference_as_percent_of_the_mean_size": 13.7, "mean_absolute_difference_in_changes_between_members_as_percent_of_their_mean_size": 21.8}}}, {"quantity": "activation energy of that mover's dilute flux in the easiest direction less the perfect crystal's, in eV (with the segregation energy counted)", "methods_and_checks": ["r²SCAN forms and saddles in the DFT code, from a learned potential's search, with the other methods as single points on those structures, scaled to their own lattices. They're at 0 K, with one defect in a small periodic cell. Each activation energy counts from the lowest state in its own cell, so an interface that binds the mover can have a higher one than the crystal and still carry more. H, B, C, N and O were made to travel only as interstitials. Guests weren't tried inside the liner or cap. This sort missed its lab check, of activation energies along wires' interfaces. Differences between liners or caps were off by 0.39 eV, or 128% of their measured size. Real liners and caps are often amorphous, and ours are crystals."], "members": [{"member": "coincidence interface of Ru(0001) with O-terminated α-quartz SiO2(0001)", "note": "For Cl in place of Ru, with one Ru vacancy, at the interface: in this narrow cell it can travel through its periodic image, by a closed row of displaced atoms or by leaving a part of itself behind, which is no lone defect's route. Such forms, and the hops whose proposed paths do so, were set aside. For Cl as an interstitial, or on a site beside an interstitial Ru atom, at the interface: in its lowest form the two sides have sheared by 0.4 Å, which one defect couldn't do to a wide interface, so its energy depends on the cell's coverage. For Cl as an interstitial, or on a site beside an interstitial Ru atom, at the interface: the host can rebuild around it into a structure that is 1.15 eV lower in r²SCAN, at the relaxations' settings. That was set aside, so its forms here are only metastable, and a route through rebuilt ones might have a lower top.", "r²SCAN": -5.81, "PBEsol": -5.94, "RPBE": -5.34}, {"member": "coincidence interface of Ru(0001) with Si-terminated 3C-SiC(111)", "r²SCAN": -2.88, "PBEsol": -2.55, "RPBE": -2.7}, {"member": "coincidence interface of Ru(0001) with Ta-terminated WC-type TaN(0001)", "r²SCAN": -1.9, "PBEsol": -2.03, "RPBE": -1.79}, {"member": "coincidence interface of Ru(0001) with β-Si3N4(0001)", "r²SCAN": -3.57, "PBEsol": -3.33, "RPBE": -3.43}], "agreement": {"margin": 0.05, "all methods": {"on_each_member's_sign": {"agree": 4, "disagree": 0}, "on_each_pair's_order": {"agree": 6, "disagree": 0}}, "PBEsol against r²SCAN": {"on_each_member's_sign": {"agree": 4, "disagree": 0}, "on_each_pair's_order": {"agree": 6, "disagree": 0}, "mean_difference": 0.0775, "mean_absolute_difference_as_percent_of_the_mean_size": 5.9, "mean_absolute_difference_in_changes_between_members_as_percent_of_their_mean_size": 14.1}, "RPBE against r²SCAN": {"on_each_member's_sign": {"agree": 4, "disagree": 0}, "on_each_pair's_order": {"agree": 6, "disagree": 0}, "mean_difference": 0.225, "mean_absolute_difference_as_percent_of_the_mean_size": 6.4, "mean_absolute_difference_in_changes_between_members_as_percent_of_their_mean_size": 9.0}}}]}